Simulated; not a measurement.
{"subject": "Segregation of Nb to the Σ13 (31-40)[0001] symmetric tilt boundary of Ru (hcp)", "series": ["Guests at the Σ13 (31-40)[0001] symmetric tilt boundary of Ru (hcp), in which the guest changes", "Nb at the grain boundaries of Ru (hcp), in which the boundary changes", "Nb at the Σ13 (31-40)[0001] symmetric tilt boundary of hcp metals, in which the host changes"], "method": "Plane-wave PAW r²SCAN, at a cutoff of 450 eV, with no spin–orbit coupling, zero-point energy or entropy. The periodic cell has 144 sites and one guest for every 0.83 nm² of the boundary, 8.5 Å from its images. Its size is fixed, and its second boundary, whose atoms are held, is 12.0 Å away. The learned potential PET-MAD proposed forms at the boundary from 26 starts. r²SCAN relaxed 7 of those forms, mostly the likeliest to be lowest. The perfect crystal, in a cell of 96 sites, was searched likewise. The starts had the guest both on sites and in holes, and an atom that it replaces goes to the perfect crystal. A guest beside a vacancy wasn't tried, and a large one may lie lower there. Relaxations ran to 0.015 eV/Å, looser than the program's default, on 5 k-points with a Gaussian smearing of 0.25 eV. Each energy is a single point on 30 k-points, at a smearing of 0.15 eV, with a search for lower electronic states, extrapolated to no smearing. In those the program solves a few k-points and interpolates to the rest, which isn't its default, and the search's trials take a coarser mesh. The other cells' meshes are about as dense. The other methods are such single points on r²SCAN's lowest structures, scaled to their own volume of Ru: PBEsol (360 eV, lengths × 0.9954) and RPBE (360 eV, lengths × 1.0116). Neighbours are an element's atoms up to 1.25 times as far as its nearest. A segregation energy is a form's energy less that of the guest's lowest form in the perfect crystal, so a negative one means that the boundary binds it. Whether the guest would dissolve or precipitate isn't tested.", "known_errors": "In our tests on 14 cases in metals, twice the area moved the lowest segregation energy by 0.04 eV on average (6% of the mean size, and at most 0.20 eV), and the change in the work of separation by 0.05 eV on average (5% of the mean size, and at most 0.39 eV). Harder searches on other potentials found a form over 0.05 eV lower, in the bulk or at the boundary, in none of 40 random cases, and on the faces in 1 of 40.", "lab_check": "This sort missed its lab check, of segregation energies in metals. Differences between guests' enthalpies in one metal were off by 0.43 eV, or 139% of their measured size. The median of three of our higher-energy boundaries stood for a polycrystal. Ours is the lowest site's energy at 0 K, while a measurement is made hot, and averages over many sites.", "clean_boundary": {"method": "r²SCAN", "crystal": "hcp", "sigma": 13, "disorientation_deg": 27.8, "work_of_separation_J_m2": 5.06, "roomiest_hole_radius_A": 1.99, "roomiest_hole_radius_in_the_bulk_A": 1.89, "repeat_in_coincidence_cells": 1, "found_by": "A search of 13,219 trials on interatomic potentials, ranked by the learned PET-MAD, varied the grains' slide, the boundary's number of atoms and its repeat, at the crystal's composition. r²SCAN relaxed the lowest candidates, and this is the lowest of those that ended soundly, or the simplest that ties with it."}, "in_the_perfect_crystal": [{"form": "in place of Ru", "r²SCAN": {"site_without_the_guest": {"neighbours": "12 Ru at a mean 2.67 Å", "Voronoi_volume_A3": 13.5}, "guest_to_neighbours_A": {"Ru": [2.67, 2.67, 2.67, 2.67, 2.68, 2.68, 2.74, 2.74, 2.74, 2.74, 2.74, 2.74]}, "guest_Voronoi_volume_A3": 14.0, "largest_move_of_the_host_A": 0.04, "guest_Bader_charge_e": 1.32}}], "at_the_boundary": [{"form": "in place of Ru, 1.0 Å from the plane (the roomiest site)", "such_places_per_nm2": 4.81, "r²SCAN": {"site_without_the_guest": {"neighbours": "13 Ru at a mean 2.85 Å", "Voronoi_volume_A3": 15.9}, "guest_to_neighbours_A": {"Ru": [2.68, 2.73, 2.81, 2.82, 2.83, 2.83, 2.83, 2.83, 2.89, 3.02, 3.02, 3.09, 3.11, 3.27]}, "guest_Voronoi_volume_A3": 16.4, "largest_move_of_the_host_A": 0.06, "guest_Bader_charge_e": 1.32, "segregation_energy_eV": -1.01}}, {"form": "in place of Ru, 2.5 Å from the plane", "such_places_per_nm2": 4.81, "r²SCAN": {"site_without_the_guest": {"neighbours": "11 Ru at a mean 2.68 Å", "Voronoi_volume_A3": 14.3}, "guest_to_neighbours_A": {"Ru": [2.58, 2.68, 2.71, 2.71, 2.71, 2.71, 2.75, 2.75, 2.82, 2.88, 2.89]}, "guest_Voronoi_volume_A3": 15.2, "largest_move_of_the_host_A": 0.11, "guest_Bader_charge_e": 1.33, "segregation_energy_eV": -0.56}}, {"form": "in place of Ru, 0.9 Å from the plane", "such_places_per_nm2": 4.81, "r²SCAN": {"site_without_the_guest": {"neighbours": "11 Ru at a mean 2.75 Å", "Voronoi_volume_A3": 14.9}, "guest_to_neighbours_A": {"Ru": [2.48, 2.67, 2.67, 2.76, 2.76, 2.87, 2.87, 2.87, 2.91, 2.92, 2.95, 3.02]}, "guest_Voronoi_volume_A3": 15.5, "largest_move_of_the_host_A": 0.1, "guest_Bader_charge_e": 1.27, "segregation_energy_eV": -0.52}}, {"form": "in place of Ru, 2.2 Å from the plane", "such_places_per_nm2": 4.81, "r²SCAN": {"site_without_the_guest": {"neighbours": "12 Ru at a mean 2.73 Å", "Voronoi_volume_A3": 14.2}, "guest_to_neighbours_A": {"Ru": [2.62, 2.67, 2.67, 2.68, 2.71, 2.71, 2.73, 2.73, 2.86, 2.89, 2.89, 3.04]}, "guest_Voronoi_volume_A3": 14.8, "largest_move_of_the_host_A": 0.08, "guest_Bader_charge_e": 1.32, "segregation_energy_eV": -0.48}}, {"form": "in place of Ru, 0.7 Å from the plane", "such_places_per_nm2": 4.81, "r²SCAN": {"site_without_the_guest": {"neighbours": "11 Ru at a mean 2.66 Å", "Voronoi_volume_A3": 13.8}, "guest_to_neighbours_A": {"Ru": [2.63, 2.63, 2.63, 2.65, 2.7, 2.71, 2.74, 2.76, 2.77, 2.78, 2.78]}, "guest_Voronoi_volume_A3": 14.5, "largest_move_of_the_host_A": 0.08, "guest_Bader_charge_e": 1.28, "segregation_energy_eV": -0.46}}, {"form": "in place of Ru, 1.8 Å from the plane (the tightest site)", "such_places_per_nm2": 4.81, "r²SCAN": {"site_without_the_guest": {"neighbours": "11 Ru at a mean 2.64 Å", "Voronoi_volume_A3": 13.3}, "guest_to_neighbours_A": {"Ru": [2.43, 2.58, 2.63, 2.64, 2.64, 2.7, 2.76, 2.76, 2.79, 2.79, 2.9]}, "guest_Voronoi_volume_A3": 14.1, "largest_move_of_the_host_A": 0.1, "guest_Bader_charge_e": 1.29, "segregation_energy_eV": -0.21}}], "lowest_form": {"segregation_energy_eV": {"r²SCAN": -1.01, "PBEsol": -1.08, "RPBE": -0.93}, "agreement": "The methods agree on the sign. In r²SCAN, PBEsol and RPBE the boundary binds the guest. They span 0.15 eV, or 14% of the largest."}, "cohesion": {"method": "The cell is parted at the weakest cut that was found for the clean boundary (others may be as weak) by 13 Å of vacuum, with a dipole correction, and relaxed. The change in the work of separation is the guest's energy on the faces less that in its lowest form at the boundary (Rice and Wang's measure), so a positive one strengthens it and a negative one embrittles it. This is ideal brittle parting, with no plasticity, and it matters only as far as the guest gathers there. r²SCAN relaxed 6 of the potential's forms on the faces.", "lab_check": "This sort passed its lab check, of the sign of a guest's effect on cohesion in metals. Most of those measurements are loose, and the size of the change is unchecked.", "doubts": ["Some of these results are doubtful; see the notes after them."], "with_the_guest_in_its_lowest_form_on_or_just_under_either_face": {"form": "in place of Ru, in the outermost plane of a face", "r²SCAN": {"site_without_the_guest": {"neighbours": "7 Ru at a mean 2.63 Å"}, "guest_to_neighbours_A": {"Ru": [2.61, 2.64, 2.64, 2.67, 2.72, 2.72, 2.8]}, "largest_move_of_the_host_A": 0.09, "guest_Bader_charge_e": 1.07, "change_in_work_function_eV": -0.2, "segregation_energy_eV": -0.74}, "change_in_work_of_separation_eV_per_guest": {"r²SCAN": 0.26, "PBEsol": 0.15, "RPBE": 0.25}, "at_this_coverage": {"r²SCAN": {"J_m2": 0.05, "percent_of_the_clean_work": 1.0}}, "agreement": "The methods agree on the sign. In r²SCAN, PBEsol and RPBE it raises the work of separation of the boundary. They span 0.11 eV, or 42% of the largest."}, "with_the_guest_left_where_that_cut_finds_it": {"form": "in place of Ru, 0.6 Å beneath the outermost plane of a face, though open to the vacuum", "r²SCAN": {"site_without_the_guest": {"neighbours": "8 Ru at a mean 2.64 Å"}, "guest_to_neighbours_A": {"Ru": [2.64, 2.64, 2.67, 2.67, 2.73, 2.74, 2.75, 2.79]}, "largest_move_of_the_host_A": 0.09, "guest_Bader_charge_e": 1.14, "change_in_work_function_eV": -0.1, "segregation_energy_eV": -0.58}, "change_in_work_of_separation_eV_per_guest": {"r²SCAN": 0.42, "PBEsol": 0.37, "RPBE": 0.43}, "at_this_coverage": {"r²SCAN": {"J_m2": 0.08, "percent_of_the_clean_work": 1.6}}, "agreement": "The methods agree on the sign. In r²SCAN, PBEsol and RPBE it raises the work of this parting, which isn't the easiest. They span 0.06 eV, or 14% of the largest."}, "notes_on_the_results": {"doubts": ["In r²SCAN and RPBE, on the faces, the cell without the guest is magnetic, which may be an artefact."]}}, "structure": {"about": "The lowest form at the boundary, relaxed in r²SCAN, in Å, from the guest outwards. The boundary is normal to z.", "cell": [[8.525, 0.0, 0.0], [4.262, 9.75, 0.0], [0.0, 0.0, 23.99]], "atoms": "Nb 0.00 0.00 0.00; Ru 0.00 -2.68 0.09; Ru 0.00 2.31 1.47; Ru -2.14 1.12 -1.45; Ru 2.14 1.11 -1.45; Ru -2.16 -1.48 -1.07; Ru -2.15 0.80 1.65; Ru 2.16 0.80 1.65; Ru 2.16 -1.48 -1.07; Ru 0.00 2.63 -1.20; Ru -2.14 -1.68 1.32; Ru 2.14 -1.68 1.32; Ru 0.00 -1.84 -2.48; Ru 0.00 0.75 -3.01; Ru 0.00 0.42 3.24; Ru 0.00 -2.19 2.71; Ru -2.12 3.19 0.20; Ru 2.12 3.19 0.20; Ru -2.13 -0.71 -3.55; Ru 2.13 -0.71 -3.55; Ru 4.26 0.01 -0.21; Ru -2.13 -1.04 3.80; Ru 2.13 -1.04 3.80; Ru -2.14 -4.13 -0.10; Ru 2.14 -4.13 -0.10; Ru -2.14 3.45 2.59; Ru 2.14 3.46 2.59; Ru 0.00 -4.51 -1.73; Ru -2.13 -3.36 -2.83; Ru 2.13 -3.36 -2.83; Ru -2.13 3.80 -2.28; Ru 2.13 3.80 -2.28; Ru -2.13 1.89 -4.10; Ru 2.13 1.89 -4.10; Ru -4.26 -2.64 0.11; Ru 4.26 2.29 1.43; Ru 0.00 3.06 4.02; Ru 0.00 3.39 -3.77; Ru 2.13 1.56 4.35; Ru -2.13 1.56 4.35; Ru 0.00 -4.83 1.78; Ru 4.26 2.64 -1.19; Ru 0.00 -1.11 -5.06; Ru -2.13 -3.71 3.00; Ru 2.12 -3.71 3.00; Ru 4.26 0.75 -2.99; Ru -4.26 -1.86 -2.49; Ru 4.26 0.41 3.27; Ru 0.00 -1.46 5.29; Ru -4.26 -2.20 2.74; Ru 0.00 -3.75 -4.32; Ru 0.00 1.50 -5.62; Ru 0.00 1.16 5.86; Ru 0.00 -4.08 4.52; Ru -2.13 -2.62 -5.42; Ru 2.13 -2.62 -5.42; Ru -4.26 -4.50 -1.73; Ru -2.13 0.02 -6.16; Ru 2.13 0.02 -6.16; Ru 4.26 3.06 4.01; Ru 4.26 3.39 -3.77; Ru -4.26 -4.80 1.77; Ru 2.13 -2.96 5.63; Ru -2.13 -2.96 5.63; Ru -4.26 -1.11 -5.06; Ru 2.13 -0.33 6.39; Ru -2.13 -0.33 6.39; Ru 2.13 4.19 5.09; Ru -2.13 4.19 5.09; Ru -4.26 -1.46 5.30; Ru -2.13 4.52 -4.86; Ru 2.13 4.52 -4.86; Ru -4.26 -3.75 -4.32; Ru 4.26 1.50 -5.61; Ru 4.26 1.15 5.85; Ru -4.26 -4.08 4.51; Ru 2.13 2.63 -6.70; Ru -2.13 2.63 -6.70; Ru 0.00 -3.02 -6.92; Ru 0.00 4.13 -6.38; Ru 0.00 3.79 6.59; Ru -2.13 2.28 6.95; Ru 2.13 2.28 6.95; Ru 0.00 -0.37 -7.66; Ru 0.00 -3.35 7.14; Ru 0.00 -0.73 7.90; Ru 0.00 2.22 -8.19; Ru 2.13 -1.88 -8.00; Ru -2.13 -1.88 -8.00; Ru 0.00 1.87 8.44; Ru -4.26 -3.02 -6.91; Ru 4.26 4.13 -6.37; Ru 4.26 3.79 6.59; Ru -4.26 -0.37 -7.66; Ru -2.13 -2.23 8.23; Ru 2.13 -2.23 8.23; Ru -4.26 -3.35 7.14; Ru 2.13 -4.48 -7.49; Ru -2.13 -4.48 -7.49; Ru -4.26 -0.73 7.90; Ru 2.13 0.77 -8.75; Ru -2.13 0.77 -8.75; Ru 2.13 0.40 9.02; Ru -2.13 0.40 9.02; Ru -2.13 -4.84 7.69; Ru 2.13 -4.84 7.69; Ru 4.26 2.22 -8.19; Ru 4.26 1.87 8.44; Ru 0.00 -2.26 -9.41; Ru 0.00 -2.65 9.72; Ru 2.13 3.38 -9.27; Ru -2.13 3.38 -9.27; Ru -2.13 3.01 9.53; Ru 2.13 3.01 9.53; Ru 0.00 4.51 9.19; Ru 0.00 -4.85 -9.01; Ru 0.00 0.40 -10.36; Ru 0.00 0.03 10.55; Ru -4.26 -2.26 -9.41; Ru 2.13 -1.09 -10.56; Ru -2.13 -1.09 -10.56; Ru -4.26 -2.65 9.72; Ru 0.00 2.84 -10.67; Ru 4.26 4.51 9.19; Ru -4.26 -4.85 -9.01; Ru 2.13 -1.49 10.80; Ru -2.13 -1.49 10.80; Ru 2.13 -3.73 -10.25; Ru -2.13 -3.73 -10.25; Ru 4.26 0.40 -10.36; Ru 0.00 2.61 10.94; Ru 2.13 -4.09 10.28; Ru -2.13 -4.09 10.28; Ru 4.26 0.03 10.55; Ru 4.26 2.84 -10.67; Ru 0.00 -2.04 -11.79; Ru 2.13 1.14 11.78; Ru -2.13 1.14 11.78; Ru 4.26 2.61 10.94; Ru 2.13 3.79 -11.90; Ru -2.13 3.79 -11.90; Ru 0.00 -4.48 11.89; Ru -4.26 -2.04 -11.79; Ru -4.26 -4.48 11.89"}, "run_times": ["relaxations with the learned potential PET-MAD, which propose the guest's sites, 3 runs (96 to 144 atoms): 101 to 211 s each on 16 vCPUs (AMD EPYC, Intel Xeon).", "r²SCAN relaxation, 13 runs (96 to 144 atoms): 79 to 817 s each on 8 vCPUs (AMD EPYC, AMD EPYC 9755, Intel Xeon).", "r²SCAN single point, with a search for lower electronic states, in the DFT code, 2 runs (96 atoms): 659 to 1,856 s each on 8 vCPUs (AMD EPYC, Intel Xeon).", "PBEsol stresses of the perfect crystal, for its lattice, in the DFT code (2 atoms): 13 s on 16 vCPUs (AMD EPYC).", "PBEsol single point, with a search for lower electronic states, in the DFT code, 2 runs (96 atoms): 295 to 976 s each on 8 vCPUs (AMD EPYC, Intel Xeon).", "RPBE stresses of the perfect crystal, for its lattice, in the DFT code (2 atoms): 13 s on 16 vCPUs (AMD EPYC).", "RPBE single point, with a search for lower electronic states, in the DFT code, 2 runs (96 atoms): 255 to 671 s each on 8 vCPUs (AMD EPYC, Intel Xeon).", "r²SCAN single point, with a search for lower electronic states, in the DFT code (144 atoms): 950 s on 16 vCPUs (Intel Xeon).", "r²SCAN single point, with a search for lower electronic states, in the DFT code, 8 runs (144 atoms): 52 to 236 s each on one H100.", "PBEsol single point, with a search for lower electronic states, in the DFT code, 3 runs (144 atoms): 29 to 43 s each on one H100.", "PBEsol single point, with a search for lower electronic states, in the DFT code, 2 runs (144 atoms): 25 to 36 s each on one H200.", "RPBE single point, with a search for lower electronic states, in the DFT code, 3 runs (144 atoms): 28 to 90 s each on one H100.", "RPBE single point, with a search for lower electronic states, in the DFT code, 2 runs (144 atoms): 23 to 73 s each on one H200.", "r²SCAN relaxation (144 atoms): 37 s on one H200.", "r²SCAN relaxation, 7 runs (144 to 145 atoms): 33 to 77 s each on one H100.", "r²SCAN single point, with a search for lower electronic states, in the DFT code (144 atoms): 160 s on one H200."]}